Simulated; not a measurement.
{"formula": "Ca2Ag2Si", "space_group": "C2/c", "property": "orbital make-up of the electronic states", "method": {"name": "r²SCAN, with Löwdin's projections of the states", "program": "our DFT code", "known_error": "In our tests on 61 crystals, our DFT code and VASP agreed within 0.05 eV on a centre and 1 point on a share nine times in ten, but another choice of orbitals often changes a share by 10 to 60% of itself, and typically moves a centre by 0.1 eV, or by 0.3 for an early metal's d and 0.7 for a metal's p."}, "notes": ["Our DFT code projects the states on free atoms' orbitals, made orthogonal by Löwdin's method, and our own script averages over energy, so counts and shares are approximate.", "A shell's centre is the mean energy of the middle 80% of its filled states, over all its element's atoms, and its marks are the means around their 10% and 90% points. Its count includes its share of the bonds, so a formally empty shell has one too.", "Energies are from the Fermi level, and states are counted down to −12 eV, or −17 for Si 3p. A shell may have gaps between its marks, so its centre is a mean and needn't be a level. Weight in a distant band can pull a mark far out, and the centre too.", "Densities of states are of both spins, and are converged to about 5%, except beside narrow peaks and in dips. Those at the Fermi level are averaged over about 0.1 eV, so beside a steep edge they take in its tail.", "The empty d shell of Ca is projected on for the shares, and not for the counts.", "The d shell of Ca is wide enough to take in part of the neighbours' states, so its weight at the Fermi level can be too high."], "caution": "Some of these results are doubtful; see the notes after them.", "structure": {"cell": {"a": 9.894, "b": 5.817, "c": 8.082, "beta": 105.85}, "sites": [["Ca", "8f", 0.1542, 0.1264, 0.151], ["Ag", "8f", 0.1258, 0.3759, 0.4913], ["Si", "4e", 0, 0.6836, 0.25]], "relaxed_in": "r²SCAN", "starting_structure": "a guess, made by putting other elements into a known structure and scaling its cell"}, "values": {"filled_shells": {"Ag 4d": {"electrons_per_atom": 9.8, "centre_eV": -5.51, "lower_mark_eV": -6.2, "upper_mark_eV": -4.7}, "Si 3p": {"electrons_per_atom": 4.0, "centre_eV": -2.37, "lower_mark_eV": -5.6, "upper_mark_eV": -0.8}}, "states_at_the_fermi_level_per_eV_per_atom": 0.26, "mean_states_per_eV_per_atom_in_ranges_from_the_fermi_level": {"−1.5 to 0 eV": 0.38, "−0.3 to 0 eV": 0.18, "0 to 0.3 eV": 0.43, "0 to 1.5 eV": 0.6}, "shares_at_the_fermi_level_percent": {"Ca 3d": 41, "Si 3p": 15, "Ag 4d": 4, "the rest": 40}, "states_at_the_fermi_level_per_eV_per_atom_of_its_element": {"Ca 3d": 0.27, "Ag 4d": 0.023, "Si 3p": 0.19}}, "ground_state": {"method": "r²SCAN", "program": "our DFT code", "energy_above_hull_meV_per_atom": 63, "magnetic_order": "none"}, "notes_on_the_results": {"notes": ["Within 1.5 eV of the Fermi level the density of states, per eV and atom and averaged over about 0.1 eV, is highest (0.89) at +1.25 eV. Within 1.5 eV of the Fermi level it is lowest (0.18) at −0.20 eV.", "The rest of the states lies in shells that aren't named, such as most elements' outer s, or in no orbital, as between the atoms. At the Fermi level it is so large that the named shells are a poor description. Most metals' empty p shells aren't projected on, so their neighbours' counts and shares take in part of that weight."]}, "run_times": {"this_property": ["Our DFT code, r²SCAN single point with density of states, 2 runs (10 atoms, 245 k-points, 1,521-point k-mesh for the density of states): 35 to 43 s each on 16 vCPUs (AMD EPYC).", "Of these, the runs added for the analysis of the shells (methods run: r²SCAN) used 9.3 vCPU-minutes.", "Of these, the runs added for the analysis of the Fermi level (methods run: r²SCAN) used 11 vCPU-minutes.", "A calculation may also rest on runs that weren't added for it."]}}